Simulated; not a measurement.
{"title": "Ordered monolayers of R–PO(OH)₂ (R = octyl) on bare Nb(110)", "method": "Plane-wave PAW DFT in VASP 6.6.1, at 0 K with no vibrations. rev-vdW-DF2 relaxed the structures, and r²SCAN+rVV10, optB88-vdW and BEEF-vdW are single points on those. The three vdW-DFs use VASP's recommended PAW datasets at 500 eV, and r²SCAN+rVV10 harder ones at 600 eV. The single points have real-space projectors, a dipole correction and on a metal a finer mesh of k-points than the relaxations. Smearing is Gaussian, of 0.15 eV on a metal and otherwise 0.03, and energies are extrapolated to none. At each density, rigid molecules with extended chains were packed from random starts, the learned potential PET-MAD-S with D3 relaxed and varied the best of those, and DFT relaxed the lowest few. The free molecule is the lowest of up to four conformers, with its chain extended. A second search on the potential began from the lowest arrangements of the heads and their protons that it had found with ethyl tails.", "known_errors": "This kind of calculation missed our marks against measured monolayers, each of which was compared at its measured density, or else at the one with the lowest energy per molecule. For 33 layers the change of work function was off by 0.5 to 0.6 eV (69 to 87%, by the functional), mostly too negative, which is about as poor as guessing one value. Only 8 of those were measured from a clean face, and there rev-vdW-DF2 was off by 0.4 eV (56%). The tilts of 22 were off by 23° (109%), mostly too large. The thicknesses of 13 were off by 18%, and the densities of 18 by 19%, both mostly too small. The energies are unchecked. A second, harder search of 55 random layers found a packing over 0.1 eV lower for 3 of them, by up to 0.3 eV (16%). It moved their changes of work function, which depend strongly on the packing, by about 0.14 eV (12%) on average, and by up to 1.6 eV. Finer k-points moved 16 layers' energies by at most 0.02 eV (0.3% on average). The layer is a perfect crystal with at most three molecules in its cell, on a flat face. So small a cell can space the heads unevenly, which overstates a layer's crowding. A real layer has disordered chains, domains and pinholes, and may rebuild the face, as thiolates do on Cu, Ag and Au by binding adatoms. The search started from the stated form of the head, with acidic protons free to move, so another form may be lower. No barrier to forming the layer, or to its falling apart, was calculated. The energies leave out the entropy that a gas loses on binding, and any solvent, so they don't by themselves say which density forms. ", "face": {"name": "bare Nb(110)", "made": "The slab was cut from the bulk crystal, with 4 atomic layers. The lowest 2 are held at the bulk's places. It keeps the lattice constants of r²SCAN+rVV10, and was relaxed again in each layer's own cell."}, "molecule": {"formula": "C₈H₁₉O₃P", "smiles": "OP(=O)(O)CCCCCCCC", "R": "octyl"}, "equation": "R–PO(OH)₂ → RPO₃H* + ½ H₂", "notation": "* marks what is on the face, and a negative energy is downhill from the clean face and the gas. A tilt is from the face's normal, and the thickness runs from the clean face's highest atom to each molecule's highest, both other than H, and is averaged over the cell's molecules. The change of work function is that of the vacuum level over the face, against that under the slab.", "layers": [{"molecules_per_nm²": 5.21, "area_per_molecule_Å²": 19.2, "molecules_in_the_cell": 2, "k_points": "5×9", "energy_of_the_equation_per_molecule_eV": {"rev-vdW-DF2": -3.54, "r²SCAN+rVV10": -3.8, "optB88-vdW": -3.94, "BEEF-vdW": -2.88}, "energy_per_area_in_rev-vdW-DF2_eV_per_nm²": -18.4, "change_of_work_function_eV": {"rev-vdW-DF2": -2.52, "r²SCAN+rVV10": -2.72, "optB88-vdW": -2.49, "BEEF-vdW": -2.41}, "work_function_of_the_clean_slab_eV": {"rev-vdW-DF2": 4.68, "r²SCAN+rVV10": 4.68, "optB88-vdW": 4.7, "BEEF-vdW": 4.68}, "tilt_of_each_tail_degrees": [23, 21], "thickness_Å": 12.6, "gauche_bonds_within_the_cell's_tails": 0, "each_molecule's_bonds_to_the_face_Å": ["O–Nb 2.24, O–Nb 2.33, O–Nb 2.42", "O–Nb 2.27, O–Nb 2.35, O–Nb 2.40, O–Nb 2.40"], "packings_relaxed_with_the_potential": 236, "DFT's_other_packings_above_it_eV_per_molecule": [0.04, 0.08, 0.24, 0.26]}, {"molecules_per_nm²": 4.34, "area_per_molecule_Å²": 23.0, "molecules_in_the_cell": 1, "k_points": "8×10", "energy_of_the_equation_per_molecule_eV": {"rev-vdW-DF2": -3.67, "r²SCAN+rVV10": -3.93, "optB88-vdW": -4.04, "BEEF-vdW": -3.13}, "energy_per_area_in_rev-vdW-DF2_eV_per_nm²": -15.9, "change_of_work_function_eV": {"rev-vdW-DF2": -2.32, "r²SCAN+rVV10": -2.51, "optB88-vdW": -2.3, "BEEF-vdW": -2.23}, "work_function_of_the_clean_slab_eV": {"rev-vdW-DF2": 4.68, "r²SCAN+rVV10": 4.67, "optB88-vdW": 4.71, "BEEF-vdW": 4.68}, "tilt_of_each_tail_degrees": [37], "thickness_Å": 11.3, "gauche_bonds_within_the_cell's_tails": 0, "each_molecule's_bonds_to_the_face_Å": ["O–Nb 2.30, O–Nb 2.30, O–Nb 2.32, O–Nb 2.37"], "packings_relaxed_with_the_potential": 239, "DFT's_other_packings_above_it_eV_per_molecule": [0.07, 0.17]}, {"molecules_per_nm²": 3.72, "area_per_molecule_Å²": 26.9, "molecules_in_the_cell": 2, "k_points": "4×9", "energy_of_the_equation_per_molecule_eV": {"rev-vdW-DF2": -3.7, "r²SCAN+rVV10": -3.95, "optB88-vdW": -4.09, "BEEF-vdW": -3.18}, "energy_per_area_in_rev-vdW-DF2_eV_per_nm²": -13.8, "change_of_work_function_eV": {"rev-vdW-DF2": -2.0, "r²SCAN+rVV10": -2.16, "optB88-vdW": -1.98, "BEEF-vdW": -1.91}, "work_function_of_the_clean_slab_eV": {"rev-vdW-DF2": 4.69, "r²SCAN+rVV10": 4.68, "optB88-vdW": 4.71, "BEEF-vdW": 4.68}, "tilt_of_each_tail_degrees": [48, 50], "thickness_Å": 10.2, "gauche_bonds_within_the_cell's_tails": 0, "each_molecule's_bonds_to_the_face_Å": ["O–Nb 2.27, O–Nb 2.29, O–Nb 2.29, O–Nb 2.30", "O–Nb 2.19, O–Nb 2.21"], "packings_relaxed_with_the_potential": 237, "DFT's_other_packings_above_it_eV_per_molecule": [0.06, 0.14, 0.2]}], "between_the_densities": {"molecules_per_nm²_with_the_lowest_energy_per_molecule": {"rev-vdW-DF2": 3.72, "r²SCAN+rVV10": 3.72, "optB88-vdW": 3.72, "BEEF-vdW": 3.72}, "one_density_is_within_0.05_eV_of_the_lowest_in_every_method": true, "energy_of_each_added_molecule_eV": {"from 3.72 to 4.34 per nm²": {"rev-vdW-DF2": -3.5, "r²SCAN+rVV10": -3.8, "optB88-vdW": -3.8, "BEEF-vdW": -2.8}, "from 4.34 to 5.21 per nm²": {"rev-vdW-DF2": -2.9, "r²SCAN+rVV10": -3.2, "optB88-vdW": -3.4, "BEEF-vdW": -1.6}}, "note": "An added molecule's energy is a small difference between two layers, which magnifies their errors several times."}, "structure_of_one_layer": {"molecules_per_nm²": 4.34, "cell_Å": [[0.951, 5.379, 0.0], [-3.804, 2.69, 0.0], [0.0, 0.0, 42.0]], "atoms_Å": ["Nb -2.85 4.03 1.00 held", "Nb -1.90 5.38 3.33 held", "Nb -1.88 1.39 5.65", "Nb -0.96 2.67 8.10", "Nb 0.00 4.03 1.00 held", "Nb 0.00 0.00 3.33 held", "Nb -2.85 4.03 5.70", "Nb -1.82 5.41 7.85", "Nb -1.90 1.34 1.00 held", "Nb -0.95 2.69 3.33 held", "Nb -0.01 4.00 5.66", "Nb -0.05 -0.01 7.91", "O -2.19 10.68 9.73", "P -1.69 9.51 10.63", "O -1.61 8.18 9.84", "O -0.26 9.87 11.23", "C -2.75 9.38 12.06", "C -2.43 8.22 13.01", "C -3.47 8.11 14.12", "C -3.20 6.97 15.11", "C -4.31 6.81 16.14", "C -4.04 5.72 17.18", "C -5.19 5.54 18.18", "C -4.93 4.44 19.21", "H 0.37 10.00 10.45", "H -3.78 9.29 11.66", "H -2.71 10.36 12.58", "H -1.42 8.36 13.45", "H -2.39 7.28 12.44", "H -4.47 7.95 13.66", "H -3.53 9.07 14.67", "H -2.23 7.16 15.63", "H -3.07 6.02 14.56", "H -4.48 7.78 16.66", "H -5.26 6.59 15.62", "H -3.85 4.76 16.67", "H -3.11 5.96 17.73", "H -6.12 5.32 17.62", "H -5.37 6.50 18.70", "H -5.77 4.33 19.90", "H -4.03 4.66 19.80", "H -4.76 3.46 18.71"]}, "run_times": ["rev-vdW-DF2 relaxation of a molecule in VASP, with the learned potential PET-MAD-S choosing the steps, 4 runs (31 atoms): 406 to 775 s each on 32 vCPUs (AMD EPYC).", "single points of a molecule in VASP, in rev-vdW-DF2, optB88-vdW, BEEF-vdW (31 atoms): 419 s on 32 vCPUs (AMD EPYC).", "single points of a molecule in VASP, in r²SCAN+rVV10 (31 atoms): 472 s on 32 vCPUs (AMD EPYC).", "rev-vdW-DF2 relaxation of a molecule in VASP, with the learned potential PET-MAD-S choosing the steps (2 atoms): 160 s on 8 vCPUs (AMD EPYC).", "single points of a molecule in VASP, in rev-vdW-DF2, optB88-vdW, BEEF-vdW (2 atoms): 206 s on 8 vCPUs (AMD EPYC).", "single points of a molecule in VASP, in r²SCAN+rVV10 (2 atoms): 183 s on 8 vCPUs (AMD EPYC).", "search over packings with the learned potential PET-MAD-S and D3, 12 runs (44 to 88 atoms): 209 to 581 s each on 32 vCPUs (AMD EPYC, Intel Xeon).", "rev-vdW-DF2 relaxation in VASP, with the learned potential PET-MAD-S choosing the steps, 11 runs (80 to 88 atoms): 1,719 to 3,901 s each on 32 vCPUs (AMD EPYC, Intel Xeon).", "rev-vdW-DF2 relaxation in VASP, with the learned potential PET-MAD-S choosing the steps, 11 runs (12 to 42 atoms): 921 to 2,362 s each on 16 vCPUs (AMD EPYC, Intel Xeon).", "single points in VASP, in rev-vdW-DF2, optB88-vdW, BEEF-vdW, 3 runs (80 to 88 atoms): 3,857 to 5,311 s each on 32 vCPUs (AMD EPYC).", "single points in VASP, in r²SCAN+rVV10, 6 runs (12 to 88 atoms): 1,385 to 5,639 s each on 32 vCPUs (AMD EPYC, Intel Xeon).", "single points in VASP, in rev-vdW-DF2, with spin, 2 runs (80 to 88 atoms): 1,312 to 1,482 s each on 32 vCPUs (AMD EPYC).", "single points in VASP, in rev-vdW-DF2, optB88-vdW, BEEF-vdW, 5 runs (12 to 42 atoms): 2,096 to 6,701 s each on 16 vCPUs (AMD EPYC, Intel Xeon).", "search over packings with the learned potential PET-MAD-S and D3, 6 runs (24 to 42 atoms): 124 to 362 s each on 16 vCPUs (AMD EPYC).", "single points in VASP, in rev-vdW-DF2, with spin (42 atoms): 1,059 s on 16 vCPUs (Intel Xeon)."]}